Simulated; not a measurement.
{"reaction": "MoF6 + CH3 → MoF5 + CH3F", "what": "Abstraction in the gas: CH3 takes F from Mo.", "about": "One reaction of two uncharged molecules in the gas. The first is a precursor for atomic layer or chemical vapour deposition, a fragment of one or the product of its earlier exchanges, and the other a co-reactant, etchant, by-product or radical that it may meet. Such reactions run where doses overlap, and are only analogues of those on a surface. The reaction was listed by rule, so the same pair may react faster in another way, and its molecules may never have been made. Each is taken as a monomer, though some, such as BH3 and many of Al's, dimerise. Formulas show which atoms are joined, and no multiple bonds.", "method": {"program": "PySCF 2.15.1, in Gaussian basis sets with density fitting. Elements beyond Kr have scalar-relativistic core potentials, and lighter ones no relativity.", "search": "The learned potential OrbMol-v2 searched each molecule's shapes, conformers and spins. It sought the path from random guesses with the bonds half made, and by drawing the free molecules together, and followed each saddle down on both sides. Isomers of one complex are taken to interconvert freely.", "structures": "The lowest few forms of each molecule and the lowest path's saddles were relaxed in ωB97X-D3(BJ), in def2-TZVP with def2-SVP on C and H. So were that path's intermediates, and the reactants' complex and the deepest one where the potential binds them by over 34 kJ/mol, in one whole spin. That functional also gave the harmonic vibrations (by finite differences), the dipoles, the Mayer bond orders and the Hirshfeld charges, whose free atoms are spherical, spin-restricted Hartree–Fock ones.", "energies": "Single points on those structures in def2-TZVPD, with no counterpoise correction. ωB97M-V is the main method, and each molecule has the spin that is lowest in it. Open shells are unrestricted, and so is a singlet saddle, pair's complex or molecule with a partly filled d shell, where ωB97X-D3(BJ) finds that lower. Those states were tested for stability only in that functional, from which the others start. The d⁰ molecules of Cr, Ru and Os were tested too, unless a doubt says otherwise, but are taken as open shells only where all four functionals prefer that by 8 kJ/mol or more, since exact exchange favours it. Other singlet molecules are restricted and untested. r²SCAN has no exact exchange, and usually puts barriers too low. Spin–orbit coupling is left out, but for the levels of free O, OH and halogen atoms, which are from separate first-order PBE0 runs in our DFT code.", "CCSD(T)": "On restricted Hartree–Fock orbitals with a frozen core, in def2-TZVPP, plus MP2's change on going to def2-QZVPP. It isn't extrapolated to a complete basis. Transition metals' outer s and p shells, and the d shells of Ga to Br and In to I, are correlated in these valence bases with no counterpoise correction, which overbinds their saddles and complexes (by up to 26 kJ/mol, or 39%, in a few tests in MP2).", "thermal_terms": "Ideal gases at 1 bar, of rigid rotors with unscaled harmonic vibrations, each in one conformer. The entropy of modes under about 100 cm⁻¹ is damped by Grimme's formula. All the methods share these terms.", "rates": "Transition-state theory from the free reactants over each saddle, with Eckart's tunnelling. That is in series with their meeting, as hard spheres 5 Å across, and with the products' parting, by detailed balance with such a meeting (or for a single product, with its falling apart at kT/h). They're forward rates, in the limit of high pressure, with any complex in a steady state. An error of 10 kJ/mol changes one eightfold at 300 °C. The shared entropies' error can be tenfold too, and isn't in the spread."}, "known_errors": ["Against measurements on small molecules, ωB97M-V missed three of our five marks. Its reaction enthalpies are off by 7 kJ/mol on average (8%) in 27 cases with no transition metal, which passed, and by 20 (24%) in 14 with one, which missed. Its 16 rates of abstraction are off threefold on average, which passed. Its 12 other rates are off twentyfold, and their changes between like cases by 106%, which missed. The worst are its only two of transition metals: Ti(NMe2)4 with NH3 is ten million times too slow, for no known reason, and Fe(CO)4 with H2, which changes spin, 20,000 times too fast. Its 20 activation energies are off by 7 kJ/mol (42%), which missed. In that order CCSD(T), which lacks that Ti case, is off by 6%, 16%, elevenfold, eightfold and 21%. Four more cases have no calculated rate. Nearly all the rates are of silanes and germanes, and none is of Mo, W, Ru, Rh or Ir, nor of an exchange between centres, a silylation, an addition to an oxo or a transfer of O.", "In 47 random cases with a rate, most of them small, a separate search from other random starts gave one over ten times higher in 1 (2%), by 300,000 times, and over ten times lower in 2.", "DFT refines only the potential's lowest saddle for a stage, unless that fails. "], "molecules": {"MoF6": {"spin": "singlet", "reacting_bonds": ["Mo–F 1.82 Å, order 0.97"], "charges_e": ["Mo +1.15"], "dipole_D": 0.0, "symmetry_number": 24}, "CH3": {"spin": "doublet", "dipole_D": 0.0, "symmetry_number": 6}, "MoF5": {"spin": "doublet", "charges_e": ["Mo +1.08"], "dipole_D": 0.73, "symmetry_number": 2}, "CH3F": {"spin": "singlet", "reacting_bonds": ["C–F 1.39 Å, order 0.86"], "charges_e": ["C -0.01"], "dipole_D": 1.96, "symmetry_number": 3}}, "reaction_enthalpy_at_298_K_kJ_mol": {"ωB97M-V": -120.0, "PW6B95-D3(BJ)": -113.7, "PBE0-D3(BJ)": -100.8, "r²SCAN-D4": -31.4, "CCSD(T)": -102.7, "range": "88.6 kJ/mol, 95% of their mean size", "signs": "agree"}, "of_which_zero_point_kJ_mol": 16.4, "reaction_entropy_at_298_K_J_mol_K": 40.7, "ωB97M-V_reaction_free_energy_at_1_bar_kJ_mol": {"100 °C": -134.8, "200 °C": -138.0, "300 °C": -140.8, "400 °C": -143.2}, "paths": [{"whole_spin": "doublet", "tries": 264, "path": "The lowest found. A lower one may exist.", "stages": [{"saddle_between": "the reactants' complex and the products' complex, by descents in DFT", "imaginary_mode_cm-1": "644i", "enthalpy_over_the_free_reactants_at_298_K_kJ_mol": {"ωB97M-V": 18.5, "PW6B95-D3(BJ)": -4.7, "PBE0-D3(BJ)": 3.6, "r²SCAN-D4": -2.3, "CCSD(T)": 55.4, "range": "60.1 kJ/mol, 356% of their mean size", "signs": "differ"}, "of_which_zero_point_kJ_mol": 7.2, "entropy_at_298_K_J_mol_K": -105.9, "parting": ["Mo–F 1.85 Å, order 0.83"], "forming": ["C–F 2.28 Å, order 0.10"], "other_bonds_between_the_two": ["Mo–C 3.50 Å, order 0.27"], "charge_on_the_first_reactants_atoms_e": -0.2, "spin_on_them": 0.34, "structure_Å": "Mo 0.00 0.00 0.00; F -1.58 0.80 -0.45; F -0.79 -1.48 0.72; F 0.03 -0.83 -1.63; F 0.90 1.47 -0.63; F -0.10 0.82 1.66; F 1.64 -0.68 0.48; C 1.80 1.88 2.34; H 1.30 2.19 3.27; H 2.41 0.98 2.32; H 1.82 2.57 1.49"}], "lowest_complexes_found": [{"what": "the products' complex", "enthalpy_over_the_free_reactants_at_298_K_kJ_mol": {"ωB97M-V": -171.9, "PW6B95-D3(BJ)": -160.4, "PBE0-D3(BJ)": -142.6, "r²SCAN-D4": -83.7, "range": "88.2 kJ/mol, 63% of their mean size", "signs": "agree"}, "entropy_at_298_K_J_mol_K": -96.8, "parting": ["Mo–F 2.29 Å, order 0.20"], "forming": ["C–F 1.43 Å, order 0.74"], "charge_on_the_first_reactants_atoms_e": -0.24, "spin_on_them": 1.0}]}], "rates": {"°C": [100, 200, 300, 400], "log10_rate_constant_cm3_per_molecule_and_s": {"ωB97M-V": [-14.5, -13.9, -13.4, -13.1], "PW6B95-D3(BJ)": [-11.4, -11.4, -11.4, -11.3], "PBE0-D3(BJ)": [-12.4, -12.2, -12.1, -11.9], "r²SCAN-D4": [-11.8, -11.8, -11.7, -11.6], "CCSD(T)": [-19.7, -17.9, -16.8, -15.9], "range": [8.3, 6.5, 5.4, 4.6]}, "ωB97M-V_log10_chance_per_collision": [-5.3, -4.7, -4.3, -4.0], "ωB97M-V_limited_at_300_°C_by": "a saddle", "ωB97M-V_tunnelling_factor_at_the_highest_saddle": [1.3, 1.2, 1.1, 1.1]}, "run_times": ["search over shapes, conformers and spins, with the learned potential OrbMol-v2, 4 runs (4 to 7 atoms): 13 to 24 s each on 4 vCPUs (AMD EPYC).", "ωB97X-D3(BJ) relaxations and vibrations, and single points in four functionals, in PySCF (7 atoms): 222 s on 8 vCPUs (Intel Xeon).", "ωB97X-D3(BJ) relaxations and vibrations, and single points in four functionals, in PySCF, 2 runs (4 to 5 atoms): 17 to 24 s each on 4 vCPUs (AMD EPYC).", "ωB97X-D3(BJ) relaxations and vibrations, and single points in four functionals, in PySCF (6 atoms): 1,001 s on 16 vCPUs (AMD EPYC).", "search for a reaction's path, with the learned potential OrbMol-v2, 2 runs (11 atoms): 349 to 529 s each on 16 vCPUs (AMD EPYC, Intel Xeon).", "ωB97X-D3(BJ) saddle search and vibrations, and single points in four functionals, in PySCF (11 atoms): 2,416 s on 8 vCPUs (AMD EPYC).", "ωB97X-D3(BJ) relaxation of a complex, its vibrations, and single points in four functionals, in PySCF (11 atoms): 1,153 s on 8 vCPUs (AMD EPYC).", "CCSD(T) in a triple-zeta basis, and MP2 in that and a quadruple-zeta one, in PySCF (11 atoms): 12,003 s on 32 vCPUs (AMD EPYC).", "CCSD(T) in a triple-zeta basis, and MP2 in that and a quadruple-zeta one, in PySCF, 2 runs (6 to 7 atoms): 585 to 2,412 s each on 16 vCPUs (AMD EPYC).", "CCSD(T) in a triple-zeta basis, and MP2 in that and a quadruple-zeta one, in PySCF, 2 runs (4 to 5 atoms): 11 to 18 s each on 4 vCPUs (AMD EPYC)."]}